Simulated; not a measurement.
{"material": "Fd-3m Ge(100) on F-43m HoNiSb(100)", "family": "junctions of semiconductors and insulators", "design": {"substrate": "HoNiSb", "film": "Ge", "fit": 1}, "method": "One abrupt interface between two stoichiometric slabs in vacuum, at 0 K, with the film strained to the substrate. Indices are on the axes of each space group's standard setting. Each crystal was relaxed beforehand in r²SCAN+rVV10 in VASP. The learned potential PET-MAD ranked its faces and endings, and with D3 chose the arrangement, and but for magnetic metals and some other magnets set the film's thinning and inner displacements and each slab's far face, which DFT holds as they are. r²SCAN+rVV10 in our DFT code (PAW, 480 eV, dipole correction) relaxed up to 6 Å on each side of the interface, and the same atoms of each slab alone, for up to three pairs of endings. The values are those of the pair with the highest work of separation less the cost of its two cuts, which is the potential's less what the bare slabs gain in DFT. Band edges are those of the unstrained bulk crystals in HSE06, plus any spin–orbit shift from r²SCAN in VASP, lined up by the atoms' potentials in each slab's middle, and followed to the interface along any field there.", "check_against_measurements": {"summary": "The valence offsets were compared with published measurements on 103 pairs, whatever face was measured, and the conduction offsets on 40, many of them derived from measured gaps. They were 0.91 and 0.93 eV off (root mean square). Half of the valence offsets were within 0.38 eV, but 19 missed by over 1 eV, and the worst by 3.9 eV. Sorted afterwards, those with a face that is said to be made neutral by a partly filled plane, or with a warning of a field, did no better than predicting no change, and those with a gap of over 6 eV were about 1.2 eV off. The work and the dipole are unchecked. About a fifth of the library was added after this comparison: most of its magnets, ordered alloys and semimetals, every crystal of over 24 atoms, and those with Pr, Nd or a noble gas.", "properties": {"valence offset": {"bar": "missed, with a mean error in a change of 0.92 eV, against a bar of 0.35 and 1.76 for predicting no change", "least_change_taken_as_resolved": "0.95 eV"}, "conduction offset": {"bar": "missed, with a mean error in a change of 0.70 eV, against a bar of 0.35 and 1.42 for predicting no change", "least_change_taken_as_resolved": "0.95 eV"}}}, "known_limit": "Where our DFT code holds a lanthanide's 4f shell in the core, it uses pslibrary's PAW files with an added f projector. That projector was set by agreement with VASP, so a repeat in VASP isn't wholly independent. Our DFT code often warns that a k-mesh, which is shifted off Γ, lacks the crystal's symmetry. For 107 bulk crystals with that warning, the HSE06 gaps were within 0.1 eV of VASP's. Its effect on the slabs is untested.", "warnings": ["The 4f electrons of Ho are held in the core, as for a trivalent atom, by pslibrary's PAW files with an added f projector that was set by agreement with VASP.", "Nothing tests how far the two crystals would react in time, or whether this interface could be grown. Other faces, endings or oxygen contents can give very different values."], "caution": "Some of these results are doubtful; see the notes after them.", "substrate": {"formula": "HoNiSb", "space_group": "F-43m", "lattice_lengths_A": [6.273, 6.273, 6.273], "face": "(100)", "cells_in_the_ending": 2, "outer_planes_before_relaxing": "Ni, Ho₂Sb₂ at 1.6 Å", "on_the_relaxed_bare_face": "each element's outermost atom lies at a depth of 0.0 Å for Ni, 1.1 Å for Sb and 1.1 Å for Ho", "hse06_gap_eV": 0.41, "r2scan_rvv10_gap_without_spin_orbit_coupling_eV": 0.39, "spin_orbit_coupling_included": true, "bare_ionisation_energy_eV": 3.88, "bare_electron_affinity_eV": 3.47}, "film": {"formula": "Ge", "space_group": "Fd-3m", "lattice_lengths_A": [5.658, 5.658, 5.658], "face": "(100)", "cells_in_the_ending": 1, "outer_planes_before_relaxing": "Ge, Ge at 1.4 Å, Ge at 2.8 Å", "note": "The lattice lengths are the unstrained crystal's, and the bare levels the strained film's.", "hse06_gap_eV": 0.67, "r2scan_rvv10_gap_without_spin_orbit_coupling_eV": 0.44, "spin_orbit_coupling_included": true, "bare_ionisation_energy_eV": 4.44, "bare_electron_affinity_eV": 3.77}, "fit": "5 cells of Ge(100) on 4 of HoNiSb(100), with [031] along [01-1], in 78.7 Å² and 186 atoms; the film is strained by −0.8% and −0.8% in the plane and +0.9% along its normal", "values": {"valence_offset_eV": 0.17, "conduction_offset_eV": 0.43, "work_of_separation_J_per_m2": 1.82, "shortest_distance_across_A": 2.22, "interface_dipole_eV": 0.73, "alignment": "staggered (type II), with the lower conduction edge in HoNiSb and the higher valence edge in Ge"}, "standard_errors": {}, "definitions": {"valence_offset_eV": "The film's valence edge less the substrate's.", "conduction_offset_eV": "The film's conduction edge less the substrate's.", "work_of_separation_J_per_m2": "The energy to part the interface into two relaxed slabs, with the film still strained.", "shortest_distance_across_A": "The shortest distance between an atom of the substrate and one of the film.", "interface_dipole_eV": "How far joining raises the film's levels against the substrate's, from where a common vacuum level puts them."}, "search": ["the learned potential PET-MAD, with D3's dispersion, relaxed 32 placings, and has a work of separation of 1.89 J/m² for this one", "HoNiSb(100) is made neutral by a partly filled outer plane, and ends, before relaxing and in 2 cells of its face, in Ni, Ho₂Sb₂ at 1.6 Å", "Ge ends, before relaxing and in one cell of its face, in Ge, Ge at 1.4 Å, Ge at 2.8 Å", "the far face of Ge, away from the interface, is capped with hydrogen, which the count of atoms includes", "the potential has no spin, and was given Y in place of Ho"], "other_endings": [], "bonding": "shortest distance across 2.22 Å (Ge–Ni, the film's atom first); contacts within 1.17 times their covalent radii and 0.7 Å of both atoms' shortest: Ge–Ni 6.4 per nm² at 2.22–2.47 Å, Ge–Ho 5.1 per nm² at 2.98–3.22 Å", "structure": {"cell_A": [[0.0, 8.871, 0.0], [-8.871, 0.0, 0.0], [0.0, 0.0, 61.44]], "symbols": "Ni Ho Sb Ho Sb Ni Ni Ho Sb Ho Sb Ni Ni Ho Sb Ho Sb Ni Ni Ho Sb Ho Sb Ni Ni Ho Sb Ho Sb Ni Ni Ho Sb Ho Sb Ni Ni Ho Sb Ho Sb Ni Ni Ho Sb Ho Sb Ni Ni Ho Sb Ho Sb Ni Ni Ho Sb Ho Sb Ni Ni Ho Sb Ho Sb Ni Ni Ho Sb Ho Sb Ni Ni Ho Sb Ho Sb Ni Ni Ho Sb Ho Sb Ni Ni Ho Sb Ho Sb Ni Ni Ho Sb Ho Sb Ni Ge Ge Ge Ge Ge Ge Ge Ge Ge Ge Ge Ge Ge Ge Ge Ge H H Ge Ge Ge Ge Ge Ge Ge Ge Ge Ge Ge Ge Ge Ge Ge Ge H H Ge Ge Ge Ge Ge Ge Ge Ge Ge Ge Ge Ge Ge Ge Ge Ge H H Ge Ge Ge Ge Ge Ge Ge Ge Ge Ge Ge Ge Ge Ge Ge Ge H H Ge Ge Ge Ge Ge Ge Ge Ge Ge Ge Ge Ge Ge Ge Ge Ge H H", "substrate_atoms": 96, "positions_from_the_learned_potential_A": [[-8.87, 6.66, 6.6], [-2.3, 6.66, 7.8], [-0.0, 4.45, 7.77], [-2.13, 2.22, 7.8], [-0.0, 8.86, 7.77], [-2.22, 4.44, 9.38], [-6.65, 4.44, 9.38], [-4.44, 4.43, 10.95], [-2.21, 2.22, 10.95], [-0.0, 4.44, 10.95], [-2.23, 6.65, 10.95], [-0.0, 6.65, 12.53], [0.0, 2.22, 12.53], [-6.65, 2.22, 14.1], [-0.0, 4.44, 14.1], [-2.22, 2.22, 14.1], [-8.87, 0.0, 14.1], [-2.22, 4.44, 15.66], [-6.65, 4.44, 15.66], [-0.0, 0.0, 17.23], [-2.22, 2.22, 17.23], [0.0, 4.44, 17.23], [-6.65, 2.22, 17.23], [-0.0, 6.65, 18.8], [0.0, 2.22, 18.8], [-2.22, 6.65, 20.37], [-8.87, 4.44, 20.37], [-2.22, 2.22, 20.37], [-4.44, 4.44, 20.37], [-2.22, 4.44, 21.94], [-6.65, 4.44, 21.94], [-0.0, 0.0, 23.51], [-2.22, 2.22, 23.51], [0.0, 4.44, 23.51], [-6.65, 2.22, 23.51], [-8.87, 6.65, 25.07], [-8.87, 2.22, 25.07], [-6.66, 2.23, 26.62], [-0.0, 4.46, 26.68], [-6.64, 6.65, 26.65], [-0.0, 8.84, 26.68], [-2.23, 4.44, 28.23], [-6.61, 4.46, 28.24], [-0.02, 8.68, 29.89], [-2.09, 2.21, 29.66], [-8.86, 4.66, 29.88], [-2.38, 6.63, 29.83], [-0.01, 2.24, 31.02], [-4.43, 2.22, 6.6], [-6.74, 2.22, 7.8], [-4.44, 0.01, 7.77], [-6.57, 6.66, 7.8], [-4.44, 4.43, 7.77], [-6.65, 0.0, 9.38], [-2.22, 0.0, 9.38], [-0.0, 8.87, 10.95], [-6.65, 6.65, 10.95], [-4.44, 0.01, 10.95], [-6.66, 2.22, 10.95], [-4.44, 2.22, 12.53], [-4.44, 6.65, 12.53], [-2.22, 6.65, 14.1], [-4.44, 0.0, 14.1], [-6.65, 6.65, 14.1], [-4.44, 4.44, 14.1], [-6.65, 0.0, 15.66], [-2.22, 0.0, 15.66], [-4.44, 4.44, 17.23], [-6.65, 6.65, 17.23], [-4.44, 0.0, 17.23], [-2.22, 6.65, 17.23], [-4.44, 2.22, 18.8], [-4.44, 6.65, 18.8], [-6.65, 2.22, 20.37], [-4.44, 0.0, 20.37], [-6.65, 6.65, 20.37], [-8.87, 0.0, 20.37], [-6.65, 0.0, 21.94], [-2.22, 0.0, 21.94], [-4.44, 4.44, 23.51], [-6.65, 6.65, 23.51], [-4.44, 0.0, 23.51], [-2.22, 6.65, 23.51], [-4.44, 2.22, 25.07], [-4.44, 6.65, 25.07], [-2.24, 6.65, 26.65], [-4.44, 0.01, 26.69], [-2.21, 2.21, 26.61], [-4.43, 4.43, 26.7], [-6.65, 0.01, 28.22], [-2.24, 8.85, 28.22], [-4.44, 4.18, 30.05], [-6.49, 6.68, 29.83], [-4.42, 0.25, 29.95], [-6.78, 2.24, 29.67], [-4.41, 6.74, 31.46], [-5.37, 4.07, 53.88], [-7.14, 3.18, 52.5], [-6.26, 1.4, 51.08], [-4.49, 2.29, 49.65], [-5.38, 4.07, 48.22], [-3.6, 4.95, 46.79], [-2.72, 3.18, 45.36], [-4.49, 2.29, 43.94], [-5.38, 4.07, 42.51], [-7.15, 3.18, 41.08], [-6.26, 1.4, 39.66], [-4.49, 2.29, 38.23], [-5.31, 4.1, 36.8], [-7.09, 3.22, 35.41], [-6.21, 1.44, 33.97], [-4.34, 2.05, 32.46], [-4.85, 3.01, 54.84], [-5.91, 5.14, 54.82], [-1.82, 5.85, 53.88], [-3.59, 4.95, 52.5], [-2.71, 3.18, 51.08], [-0.94, 4.07, 49.65], [-1.83, 5.84, 48.22], [-0.05, 6.73, 46.79], [-8.04, 4.95, 45.36], [-0.94, 4.07, 43.94], [-1.83, 5.84, 42.51], [-3.6, 4.95, 41.08], [-2.72, 3.18, 39.66], [-0.94, 4.07, 38.23], [-1.8, 5.84, 36.77], [-3.56, 4.98, 35.3], [-2.69, 3.12, 33.96], [-0.67, 3.58, 32.69], [-1.3, 4.79, 54.84], [-2.36, 6.91, 54.82], [-3.6, 0.52, 53.88], [-5.37, 8.5, 52.5], [-4.48, 6.72, 51.08], [-2.71, 7.62, 49.65], [-3.6, 0.52, 48.22], [-1.83, 1.4, 46.79], [-0.94, 8.5, 45.36], [-2.72, 7.61, 43.94], [-3.6, 0.52, 42.51], [-5.38, 8.5, 41.08], [-4.49, 6.73, 39.66], [-2.72, 7.61, 38.23], [-3.66, 0.48, 36.82], [-5.45, 8.47, 35.37], [-4.52, 6.75, 33.87], [-3.13, 8.42, 32.56], [-3.07, 8.34, 54.84], [-4.14, 1.59, 54.82], [-0.05, 2.3, 53.88], [-1.82, 1.4, 52.5], [-0.93, 8.5, 51.08], [-8.03, 0.52, 49.65], [-0.05, 2.29, 48.22], [-7.15, 3.18, 46.79], [-6.26, 1.4, 45.36], [-8.04, 0.52, 43.94], [-0.05, 2.29, 42.51], [-1.83, 1.4, 41.08], [-0.94, 8.5, 39.66], [-8.04, 0.52, 38.23], [-0.02, 2.31, 36.82], [-1.85, 1.4, 35.47], [-1.04, 8.56, 33.92], [-8.22, 0.94, 32.71], [-8.4, 1.24, 54.84], [-0.59, 3.36, 54.82], [-7.14, 7.62, 53.88], [-0.05, 6.73, 52.5], [-8.03, 4.95, 51.08], [-6.26, 5.84, 49.65], [-7.15, 7.61, 48.22], [-5.38, 8.5, 46.79], [-4.49, 6.73, 45.36], [-6.26, 5.84, 43.94], [-7.15, 7.61, 42.51], [-0.05, 6.73, 41.08], [-8.04, 4.95, 39.66], [-6.26, 5.84, 38.23], [-7.21, 7.59, 36.79], [-0.07, 6.73, 35.27], [-7.93, 4.96, 33.88], [-5.91, 5.17, 32.43], [-6.62, 6.56, 54.84], [-7.68, 8.68, 54.82]], "relaxed_positions_A": [[-8.87, 6.66, 6.6], [-2.3, 6.66, 7.8], [-0.0, 4.45, 7.77], [-2.13, 2.22, 7.8], [-0.0, 8.86, 7.77], [-2.22, 4.44, 9.38], [-6.65, 4.44, 9.38], [-4.44, 4.43, 10.95], [-2.21, 2.22, 10.95], [-0.0, 4.44, 10.95], [-2.23, 6.65, 10.95], [0.0, 6.65, 12.53], [0.0, 2.22, 12.53], [-6.65, 2.22, 14.1], [0.0, 4.44, 14.1], [-2.22, 2.22, 14.1], [-8.87, 0.0, 14.1], [-2.22, 4.44, 15.66], [-6.65, 4.44, 15.66], [0.0, 0.0, 17.23], [-2.22, 2.22, 17.23], [0.0, 4.44, 17.23], [-6.65, 2.22, 17.23], [0.0, 6.65, 18.8], [0.0, 2.22, 18.8], [-2.22, 6.65, 20.37], [-8.87, 4.44, 20.37], [-2.22, 2.22, 20.37], [-4.44, 4.44, 20.37], [-2.22, 4.44, 21.94], [-6.65, 4.44, 21.94], [0.0, 0.0, 23.51], [-2.22, 2.22, 23.51], [0.0, 4.44, 23.51], [-6.65, 2.22, 23.51], [-8.87, 6.65, 25.07], [-8.87, 2.22, 25.07], [-6.65, 2.22, 26.6], [-0.0, 4.45, 26.67], [-6.64, 6.66, 26.64], [-0.0, 8.85, 26.67], [-2.25, 4.43, 28.21], [-6.63, 4.46, 28.21], [-0.03, 8.66, 29.85], [-2.08, 2.22, 29.62], [-8.86, 4.68, 29.84], [-2.36, 6.63, 29.79], [-0.01, 2.24, 30.95], [-4.43, 2.22, 6.6], [-6.74, 2.22, 7.8], [-4.44, 0.01, 7.77], [-6.57, 6.66, 7.8], [-4.44, 4.43, 7.77], [-6.65, 0.0, 9.38], [-2.22, 0.0, 9.38], [-0.0, 8.87, 10.95], [-6.65, 6.65, 10.95], [-4.44, 0.01, 10.95], [-6.66, 2.22, 10.95], [-4.44, 2.22, 12.53], [-4.44, 6.65, 12.53], [-2.22, 6.65, 14.1], [-4.44, 0.0, 14.1], [-6.65, 6.65, 14.1], [-4.44, 4.44, 14.1], [-6.65, 0.0, 15.66], [-2.22, 0.0, 15.66], [-4.44, 4.44, 17.23], [-6.65, 6.65, 17.23], [-4.44, 0.0, 17.23], [-2.22, 6.65, 17.23], [-4.44, 2.22, 18.8], [-4.44, 6.65, 18.8], [-6.65, 2.22, 20.37], [-4.44, 0.0, 20.37], [-6.65, 6.65, 20.37], [-8.87, 0.0, 20.37], [-6.65, 0.0, 21.94], [-2.22, 0.0, 21.94], [-4.44, 4.44, 23.51], [-6.65, 6.65, 23.51], [-4.44, 0.0, 23.51], [-2.22, 6.65, 23.51], [-4.44, 2.22, 25.07], [-4.44, 6.65, 25.07], [-2.23, 6.65, 26.64], [-4.44, 0.01, 26.67], [-2.22, 2.22, 26.59], [-4.43, 4.43, 26.69], [-6.64, 0.01, 28.21], [-2.24, 8.86, 28.19], [-4.46, 4.18, 29.97], [-6.51, 6.69, 29.79], [-4.42, 0.26, 29.9], [-6.8, 2.23, 29.64], [-4.42, 6.72, 31.36], [-5.34, 4.07, 53.81], [-7.12, 3.18, 52.42], [-6.23, 1.4, 51.0], [-4.46, 2.29, 49.57], [-5.35, 4.07, 48.14], [-3.58, 4.95, 46.72], [-2.69, 3.18, 45.29], [-4.46, 2.29, 43.86], [-5.35, 4.07, 42.44], [-7.12, 3.18, 41.01], [-6.24, 1.4, 39.58], [-4.46, 2.29, 38.15], [-5.28, 4.1, 36.74], [-7.07, 3.22, 35.35], [-6.21, 1.43, 33.9], [-4.35, 2.06, 32.38], [-4.82, 3.01, 54.76], [-5.88, 5.14, 54.74], [-1.79, 5.85, 53.81], [-3.57, 4.95, 52.42], [-2.68, 3.18, 51.0], [-0.91, 4.07, 49.57], [-1.8, 5.84, 48.14], [-0.03, 6.73, 46.72], [-8.01, 4.95, 45.29], [-0.91, 4.07, 43.86], [-1.8, 5.84, 42.44], [-3.58, 4.95, 41.01], [-2.69, 3.18, 39.58], [-0.91, 4.07, 38.15], [-1.78, 5.83, 36.72], [-3.53, 4.98, 35.25], [-2.68, 3.14, 33.88], [-0.65, 3.58, 32.63], [-1.27, 4.79, 54.76], [-2.33, 6.91, 54.74], [-3.57, 0.52, 53.81], [-5.34, 8.5, 52.42], [-4.46, 6.72, 51.0], [-2.68, 7.61, 49.57], [-3.58, 0.52, 48.14], [-1.8, 1.4, 46.72], [-0.91, 8.5, 45.29], [-2.69, 7.61, 43.86], [-3.58, 0.52, 42.44], [-5.35, 8.5, 41.01], [-4.46, 6.73, 39.58], [-2.69, 7.61, 38.15], [-3.63, 0.48, 36.74], [-5.43, 8.48, 35.3], [-4.5, 6.74, 33.84], [-3.11, 8.36, 32.48], [-3.05, 8.33, 54.76], [-4.11, 1.59, 54.74], [-0.02, 2.3, 53.81], [-1.79, 1.4, 52.42], [-0.91, 8.5, 51.0], [-8.01, 0.52, 49.57], [-0.03, 2.29, 48.14], [-7.12, 3.18, 46.72], [-6.24, 1.4, 45.29], [-8.01, 0.52, 43.86], [-0.03, 2.29, 42.44], [-1.8, 1.4, 41.01], [-0.91, 8.5, 39.58], [-8.01, 0.52, 38.15], [-0.01, 2.3, 36.73], [-1.83, 1.39, 35.37], [-1.02, 8.51, 33.85], [-8.26, 1.0, 32.68], [-8.37, 1.24, 54.76], [-0.56, 3.36, 54.74], [-7.12, 7.62, 53.81], [-0.02, 6.73, 52.42], [-8.0, 4.95, 51.0], [-6.23, 5.84, 49.57], [-7.12, 7.61, 48.14], [-5.35, 8.5, 46.72], [-4.46, 6.73, 45.29], [-6.24, 5.84, 43.86], [-7.12, 7.61, 42.44], [-0.03, 6.73, 41.01], [-8.01, 4.95, 39.58], [-6.24, 5.84, 38.15], [-7.17, 7.61, 36.73], [-0.04, 6.72, 35.25], [-7.93, 4.96, 33.84], [-5.87, 5.18, 32.4], [-6.59, 6.56, 54.76], [-7.66, 8.68, 54.74]], "largest_force_eV_per_A": 0.054}, "notes_on_the_results": {"warnings": ["The slab of HoNiSb carries a field, by which its levels are put 0.13 eV higher at the interface than in its middle. The values are less sure for that.", "HoNiSb's bare levels, and so the dipole, are those of its partly filled plane, and may be far from a real surface's. So may the line-up, where the crystals hardly bond.", "The joined cell has next to no gap in r²SCAN, so the offsets depend on how the states there are filled.", "Alone, the slab of Ge has rearranged, moving an atom of Ge by 1.2 Å. Its bare levels are that slab's, and the work is measured against it."]}, "run_times": ["structure search with the learned potential PET-MAD and D3 (186 atoms): 319 s on 16 vCPUs (AMD EPYC).", "r²SCAN+rVV10 potentials and edges of a bulk crystal in our DFT code, 2 runs (2 to 3 atoms): 3 to 6 s each on 16 vCPUs (AMD EPYC).", "HSE06 band edges of a bulk crystal in our DFT code (3 atoms): 23 s on 16 vCPUs (AMD EPYC).", "HSE06 band edges of a bulk crystal in our DFT code (2 atoms): 4 s on 16 vCPUs (AMD EPYC).", "r²SCAN+rVV10 relaxation of a slab in our DFT code, 3 runs (90 to 186 atoms): 188 to 955 s each on 16 vCPUs (Intel Xeon).", "r²SCAN+rVV10 single point of a slab in our DFT code (186 atoms): 567 s on 60 vCPUs (Intel Xeon).", "r²SCAN+rVV10 single point of a slab in our DFT code, 2 runs (90 to 96 atoms): 258 to 333 s each on 16 vCPUs (Intel Xeon)."]}